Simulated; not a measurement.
{"formula": "Ta5S8", "space_group": "P6_3/mmc", "property": "magnetic ground state among collinear orders", "method": {"name": "r²SCAN", "program": "dft", "known_error": "On metals with no moment on V to Ni or in an f shell in our tests, it told rightly whether a magnet has a net moment or is an antiferromagnet in 4 of 7, gave moments to 7 of 18 that have no magnetic order, and made weak magnets' moments several times too large. Its competing phases and elements may have used one too. Put on one zero, their energies agreed within 0.13 meV per atom in nine of ten, but about one magnetic run in fifty ended in another state."}, "notes": ["The moments are spins alone, and a site's is that within a sphere whose radius is about 0.4 of its atom's shortest bond.", "A label such as Ta1 counts that element's sites, in the structure's order.", "The values with spin–orbit coupling rest on a further run, with no atom moved and the spins started along c. All the others leave it out.", "The polarisation is averaged over about 0.1 eV.", "The magnetic orders were compared without spin–orbit coupling, which is strong on Ta, and can change which is lowest.", "r²SCAN can give a metal moments that are too large, or that the real one lacks, and can choose the wrong order."], "caution": "Some of these results are doubtful; see the notes after them.", "values": {"magnetic_order": "ferromagnetic", "kind_of_order_is_decided_in_this_method": true, "net_moment_μB_per_formula_unit": 1.21, "magnetisation_T": 0.059, "site_moments_μB": {"Ta1": 0.69}, "spin_polarisation_at_fermi_level_percent": 74, "with_spin_orbit": {"sizes_of_spin_moments_μB": {"Ta": {"from": 0.0, "to": 0.66}}, "net_spin_moment_μB_per_formula_unit": 1.2}, "without_it_on_the_same_k_points": {"sizes_of_spin_moments_μB": {"Ta": {"from": 0.0, "to": 0.69}}, "net_spin_moment_μB_per_formula_unit": 1.24}, "list_of_orders": [{"order": "parallel spins", "energy_meV_per_magnetic_atom": 0}, {"order": "spins opposed in none of the Ta1–Ta1 pairs at 6.29 Å and 1/3 at 6.63 Å", "energy_meV_per_magnetic_atom": 6.2}, {"order": "spins opposed in half of the Ta1–Ta1 pairs at 6.29 Å and none at 6.63 Å", "energy_meV_per_magnetic_atom": 12.0}, {"order": "spins opposed in none of the Ta1–Ta1 pairs at 6.29 Å and 2/3 at 6.63 Å", "energy_meV_per_magnetic_atom": 19.5}, {"order": "spins opposed in all of the Ta1–Ta1 pairs at 6.29 Å and 2/3 at 6.63 Å", "energy_meV_per_magnetic_atom": 22}]}, "structure": {"cell": {"a": 6.633, "c": 12.581}, "sites": [["Ta", "2a", 0, 0, 0], ["Ta", "2b", 0, 0, 0.25], ["Ta", "6h", 0.4948, 0.9896, 0.25], ["S", "4f", "1/3", "2/3", 0.1233], ["S", "12k", 0.1671, 0.3342, 0.6247]], "relaxed_in": "r²SCAN", "starting_structure": "a guess, made by putting other elements into another crystal's structure, and relaxing or resizing it with learned potentials"}, "ground_state": {"method": "r²SCAN", "program": "dft", "energy_above_hull_meV_per_atom": 0}, "notes_on_the_results": {"notes": ["By their coarse meshes of k-points, the list's energies can be several meV off.", "Only estimates put some other structures of this formula higher, so one may still be lower. They rest partly on a stored DFT result in the DFT code's r²SCAN+rVV10, shifted by a fit to the scale of the DFT code's r²SCAN, and partly on a structure that a learned potential relaxed, and DFT didn't.", "This is the lowest state found from ten collinear starts. The list's distances and energies, per magnetic atom, are from rougher runs with fewer k-points, on the structure relaxed from parallel spins. With the two compared states relaxed and with the full k-points, the best other state of short period lies 13.6 meV per magnetic atom higher. An order that turns over less often, as with two layers up and two down, lies closer to parallel spins, at +4.8 meV per magnetic atom with the full k-points, but isn't counted as the best other state. At least one more order whose period is longer than the shortest in its direction lies closer too, and isn't counted either. The list leaves out further states, from +21 up. The atoms that count as magnetic here are 1/5 of the Ta."]}}